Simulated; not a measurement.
{"property": "segregation of a dopant, solute or vacancy to a planar fault", "host": "ZnO", "host_structure": "wurtzite", "fault": "I2 stacking fault on (0 0 0 1)", "guest": "Cu on a site of Zn, at a charge of −1", "series": ["Guests on sites of Zn at the I2 stacking fault on (0 0 0 1) in wurtzite ZnO"], "definition": "A segregation energy is that of the cell with the guest at a site, less that with it at the reference, 12.7 Å from the fault's middle. A negative one means that the fault binds the guest. The cell has a uniform background of opposite charge, and no free carriers. The record is for this charge alone, which needn't be the stable one. The fault is polar: in r²SCAN an electron's potential energy steps by −0.168 eV across it, as the height rises towards the cation face. So a negative guest lies 0.168 eV higher anywhere below the fault, until free carriers screen the step. Its energies are shifted to count from the crystal on the other side, with the repeated cell's own field taken out. Every method takes r²SCAN's step, so they agree more than they otherwise would.", "method": "r²SCAN, with plane waves and PAW, in a fixed periodic cell of 240 sites, in which the faults lie 26 Å apart and the guest 11.2 Å from its images. The learned potential PET-MAD, which knows no charge, relaxed 24 starts, with the guest or its neighbours pushed off each site. r²SCAN relaxed every atom, from each ideal site, shaken and without symmetry. The plane waves faded out smoothly about a cutoff of 540 eV, with Gaussian smearing of 0.01 eV, and energies are taken to zero width. The k-mesh was 2×2×1, shifted off Γ. The DFT code's search for lower electronic states ran on each final structure, and included magnetic ones. HSE06 and PBEsol repeated the main sites as single points on r²SCAN's structures, at 510 and 510 eV. The structures were scaled by 0.999 for PBEsol, which brings the pure host to that functional's own volume. There is no spin–orbit coupling, and no vibration or temperature. Neighbours are listed out to 2.40 Å, or to 1.22 times the nearest one's distance if that is more.", "known_errors": "No segregation energy has been checked against a measurement. Wider or longer cells moved ten guests' energies by 0.003 eV (3%) on average, and at most by 0.019. A search with about three times the starts, and harder shakes, changed one of 32 cases drawn at random by over 0.01 eV: an interstitial H, by 0.08. None of those guests had a lone pair.", "doubts": ["Some of these results are doubtful; see the notes after them."], "segregation_energy_on_the_site_nearest_the_fault's_middle_eV": {"r2SCAN": 0.048, "HSE06": -0.045, "PBEsol": 0.03}, "agreement": "The methods disagree on the sign. They span 0.093, or 227% of their mean size.", "lowest_site_near_the_fault": {"height_ang": 2.93, "segregation_energy_eV": {"r2SCAN": 0.026, "HSE06": -0.104, "PBEsol": 0.013}}, "sites": [{"height_ang": 0.32, "segregation_energy_eV": {"r2SCAN": 0.048, "HSE06": -0.045, "PBEsol": 0.03}, "r2SCAN": {"without_the_guest": {"stacking": "cubic", "neighbours_ang": "3 O at 1.972, 1 O at 1.982", "bader_charge_e": 1.28}, "neighbours_ang": "2 O at 1.986, 1 O at 2.075, 1 O at 2.133", "move_off_the_site_ang": 0.17, "bader_charge_e": 0.85, "moment_muB": 0.26, "gap_on_a_mesh_that_misses_the_band_edges_eV": 0.02}}, {"height_ang": -2.3, "segregation_energy_eV": {"r2SCAN": 0.118, "HSE06": 0.118, "PBEsol": 0.105}, "r2SCAN": {"without_the_guest": {"stacking": "cubic", "neighbours_ang": "3 O at 1.972, 1 O at 1.982", "bader_charge_e": 1.29}, "neighbours_ang": "1 O at 1.981, 2 O at 2.047, 1 O at 2.054", "move_off_the_site_ang": 0.07, "bader_charge_e": 0.9, "moment_muB": 0.35, "gap_on_a_mesh_that_misses_the_band_edges_eV": 0.0}}, {"height_ang": 2.93, "segregation_energy_eV": {"r2SCAN": 0.026, "HSE06": -0.104, "PBEsol": 0.013}, "r2SCAN": {"without_the_guest": {"stacking": "hexagonal", "neighbours_ang": "3 O at 1.972, 1 O at 1.977", "bader_charge_e": 1.28}, "neighbours_ang": "2 O at 1.975, 1 O at 2.088, 1 O at 2.154", "move_off_the_site_ang": 0.2, "bader_charge_e": 0.84, "moment_muB": 0.25, "gap_on_a_mesh_that_misses_the_band_edges_eV": 0.01}}, {"height_ang": -4.91, "segregation_energy_eV": {"r2SCAN": 0.148}, "r2SCAN": {"without_the_guest": {"stacking": "hexagonal", "neighbours_ang": "3 O at 1.971, 1 O at 1.977", "bader_charge_e": 1.29}, "neighbours_ang": "1 O at 1.975, 2 O at 2.041, 1 O at 2.050", "move_off_the_site_ang": 0.05, "bader_charge_e": 0.93, "moment_muB": 0.38, "gap_on_a_mesh_that_misses_the_band_edges_eV": 0.0}}, {"height_ang": 10.75, "segregation_energy_eV": {"r2SCAN": 0.012}, "r2SCAN": {"without_the_guest": {"stacking": "hexagonal", "neighbours_ang": "3 O at 1.971, 1 O at 1.977", "bader_charge_e": 1.29}, "neighbours_ang": "1 O at 1.979, 2 O at 2.048, 1 O at 2.052", "move_off_the_site_ang": 0.07, "bader_charge_e": 0.9, "moment_muB": 0.34, "gap_on_a_mesh_that_misses_the_band_edges_eV": 0.01}}, {"height_ang": -12.73, "role": "the reference", "stands_at_eV": 0.168, "r2SCAN": {"without_the_guest": {"stacking": "hexagonal", "neighbours_ang": "3 O at 1.971, 1 O at 1.977", "bader_charge_e": 1.29}, "neighbours_ang": "1 O at 1.978, 2 O at 2.046, 1 O at 2.051", "move_off_the_site_ang": 0.06, "bader_charge_e": 0.91, "moment_muB": 0.36, "gap_on_a_mesh_that_misses_the_band_edges_eV": 0.0}}], "clean_fault_r2SCAN": {"energy_mJ_per_m2": 68.4, "expansion_along_the_normal_ang": 0.025, "volume_for_each_site_ang3": 11.82}, "perfect_crystal_r2SCAN": {"space_group": "P6_3mc (186)", "unstrained_cell_to_which_the_indices_refer": {"a_ang": 3.236, "b_ang": 3.236, "c_ang": 5.212, "alpha": 90.0, "beta": 90.0, "gamma": 120.0}, "bulk_modulus_at_fixed_shape_and_sites_GPa": 150, "unstrained_gap_eV": 1.26}, "structures_r2SCAN": {"about": "The atoms are those nearest the guest, in Å from it, with z along the fault's normal.", "cell_ang": [[9.707, -5.604, 0.0], [0.0, 11.208, 0.0], [-1.618, -0.934, 26.083]], "at_a_height_of_0.32_ang": ["Cu 0.000 0.000 0.000", "O -0.168 1.885 -0.603", "O 1.548 -1.088 -0.603", "O -0.132 -0.076 2.069", "O -1.772 -1.023 -0.601", "Zn 1.469 2.712 0.054", "Zn 3.083 -0.084 0.054", "Zn -0.150 1.782 -2.552", "Zn 1.468 -1.021 -2.552", "Zn 1.472 0.850 2.643", "Zn -1.747 -1.009 -2.540", "Zn 1.471 -2.910 0.056", "Zn -1.785 2.728 0.056", "Zn -0.142 -1.932 2.634", "Zn -1.744 0.843 2.634", "Zn -1.746 -2.850 0.041", "Zn -3.341 -0.087 0.041", "O 3.096 1.788 -0.582", "O 1.475 0.851 -3.199"], "at_the_reference": ["Cu 0.000 0.000 0.000", "O -0.006 -0.001 1.978", "O 1.661 -0.963 -0.703", "O -0.005 1.922 -0.703", "O -1.670 -0.962 -0.702", "Zn 1.613 -0.935 2.536", "Zn -0.006 1.868 2.536", "Zn -1.624 -0.935 2.536", "Zn 3.218 0.001 -0.061", "Zn 1.608 2.790 -0.061", "Zn 1.605 -2.793 -0.061", "Zn -1.616 -2.792 -0.061", "Zn -1.619 2.790 -0.061", "Zn -3.228 0.001 -0.061", "Zn 1.605 -0.931 -2.649", "Zn -0.005 1.859 -2.649", "Zn -1.616 -0.930 -2.648", "O -0.005 -0.001 -3.310"]}, "notes_on_the_results": {"doubts": ["In HSE06 the DFT code warned of gap_may_close. That is a numerical caution on a cell with little or no gap, and not a finding.", "At some sites the cell has almost no gap, so a level is partly filled, and the guest needn't have the cell's charge."]}, "run_times": ["r²SCAN relaxation of the perfect crystal, in the DFT code (4 atoms): 13 s on 8 vCPUs (AMD EPYC).", "r²SCAN relaxation of a fault, with single points of it and of the perfect crystal, in the DFT code, 2 runs (20 to 36 atoms): 61 to 100 s each on 16 vCPUs (AMD EPYC).", "a search of a guest's sites and forms on the learned potential PET-MAD (240 atoms): 154 s on 16 vCPUs (AMD EPYC).", "r²SCAN runs of the wide cell without a guest, in the DFT code, 2 runs (240 atoms): 53 to 207 s each on 16 vCPUs (AMD EPYC, Intel Xeon).", "r²SCAN relaxation and single point of a guest at one site, in the DFT code, 6 runs (240 atoms): 2,689 to 6,641 s each on 16 vCPUs (AMD EPYC, Intel Xeon).", "HSE06 single points on r²SCAN's structures, in the DFT code (240 atoms): 247 s on one H100.", "PBEsol search for the perfect crystal's volume, in the DFT code (4 atoms): 4 s on 8 vCPUs (AMD EPYC).", "PBEsol single points on r²SCAN's structures, in the DFT code, 4 runs (240 atoms): 461 to 1,031 s each on 16 vCPUs (AMD EPYC, AMD EPYC 9755, Intel Xeon 6975P-C)."]}